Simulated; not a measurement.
{"title": "Ordered monolayers of R–PO(OH)₂ (R = 12,12,12-trifluorododecyl) on bare α-Al₂O₃(0001)", "method": "Plane-wave PAW DFT in VASP 6.6.1, at 0 K with no vibrations. rev-vdW-DF2 relaxed the structures, and r²SCAN+rVV10, optB88-vdW and BEEF-vdW are single points on those. The three vdW-DFs use VASP's recommended PAW datasets at 500 eV, and r²SCAN+rVV10 harder ones at 600 eV. The single points have real-space projectors, a dipole correction and on a metal a finer mesh of k-points than the relaxations. Smearing is Gaussian, of 0.15 eV on a metal and otherwise 0.03, and energies are extrapolated to none. At each density, rigid molecules with extended chains were packed from random starts, the learned potential PET-MAD-S with D3 relaxed and varied the best of those, and DFT relaxed the lowest few. The free molecule is the lowest of up to four conformers, with its chain extended. A second search on the potential began from the lowest arrangements of the heads and their protons that it had found with ethyl tails.", "known_errors": "This kind of calculation missed our marks against measured monolayers, each of which was compared at its measured density, or else at the one with the lowest energy per molecule. For 33 layers the change of work function was off by 0.5 to 0.6 eV (69 to 87%, by the functional), mostly too negative, which is about as poor as guessing one value. Only 8 of those were measured from a clean face, and there rev-vdW-DF2 was off by 0.4 eV (56%). The tilts of 22 were off by 23° (109%), mostly too large. The thicknesses of 13 were off by 18%, and the densities of 18 by 19%, both mostly too small. The energies are unchecked. A second, harder search of 55 random layers found a packing over 0.1 eV lower for 3 of them, by up to 0.3 eV (16%). It moved their changes of work function, which depend strongly on the packing, by about 0.14 eV (12%) on average, and by up to 1.6 eV. Finer k-points moved 16 layers' energies by at most 0.02 eV (0.3% on average). The layer is a perfect crystal with at most three molecules in its cell, on a flat face. So small a cell can space the heads unevenly, which overstates a layer's crowding. A real layer has disordered chains, domains and pinholes, and may rebuild the face, as thiolates do on Cu, Ag and Au by binding adatoms. The search started from the stated form of the head, with acidic protons free to move, so another form may be lower. No barrier to forming the layer, or to its falling apart, was calculated. The energies leave out the entropy that a gas loses on binding, and any solvent, so they don't by themselves say which density forms. ", "face": {"name": "bare α-Al₂O₃(0001)", "made": "The slab was cut from the bulk crystal, with 4 Al–O₃–Al layers, of which the lowest is held. Its back is bare and relaxed. It keeps the lattice constants of r²SCAN+rVV10, and was relaxed again in each layer's own cell."}, "molecule": {"formula": "C₁₂H₂₄F₃O₃P", "smiles": "OP(=O)(O)CCCCCCCCCCCC(F)(F)F", "R": "12,12,12-trifluorododecyl"}, "equation": "R–PO(OH)₂ → RPO₃H* + H*", "notation": "* marks what is on the face, and a negative energy is downhill from the clean face and the gas. The H* is on one of the face's anions. A tilt is from the face's normal, and the thickness runs from the clean face's highest atom to each molecule's highest, both other than H, and is averaged over the cell's molecules. The change of work function is that of the vacuum level over the face, against that under the slab. It leaves out band bending.", "layers": [{"molecules_per_nm²": 3.83, "area_per_molecule_Å²": 26.1, "molecules_in_the_cell": 3, "k_points": "2×2", "energy_of_the_equation_per_molecule_eV": {"rev-vdW-DF2": -4.4, "r²SCAN+rVV10": -4.63, "optB88-vdW": -5.0, "BEEF-vdW": -3.91}, "energy_per_area_in_rev-vdW-DF2_eV_per_nm²": -16.9, "change_of_work_function_eV": {"rev-vdW-DF2": 0.53, "r²SCAN+rVV10": 0.61, "optB88-vdW": 0.54, "BEEF-vdW": 0.62}, "tilt_of_each_tail_degrees": [46, 45, 45], "thickness_Å": 15.3, "gauche_bonds_within_the_cell's_tails": 0, "each_molecule's_bonds_to_the_face_Å": ["O–Al 1.80, O–Al 1.92", "O–Al 1.80, O–Al 1.90", "O–Al 1.81, O–Al 1.91"], "packings_relaxed_with_the_potential": 478, "DFT's_other_packings_above_it_eV_per_molecule": [0.03, 0.05, 0.08, 0.15], "notes_on_the_results": {"doubts": ["One of the face's Al has moved by 1.1 Å under the layer, and the values include that change of the face."]}}, {"molecules_per_nm²": 3.41, "area_per_molecule_Å²": 29.3, "molecules_in_the_cell": 2, "k_points": "2×4", "energy_of_the_equation_per_molecule_eV": {"rev-vdW-DF2": -4.58, "r²SCAN+rVV10": -4.79, "optB88-vdW": -5.17, "BEEF-vdW": -4.14}, "energy_per_area_in_rev-vdW-DF2_eV_per_nm²": -15.6, "change_of_work_function_eV": {"rev-vdW-DF2": 0.18, "r²SCAN+rVV10": 0.27, "optB88-vdW": 0.18, "BEEF-vdW": 0.27}, "tilt_of_each_tail_degrees": [52, 52], "thickness_Å": 14.0, "gauche_bonds_within_the_cell's_tails": 0, "each_molecule's_bonds_to_the_face_Å": ["O–Al 1.78", "O–Al 1.80, O–Al 1.82, O–Al 1.83"], "packings_relaxed_with_the_potential": 480, "DFT's_other_packings_above_it_eV_per_molecule": [0.16, 0.19, 0.19], "notes_on_the_results": {"doubts": ["Protons moved as it relaxed. In each cell the molecules have given 3 to the face, where by the equation they give 2. The values are of the relaxed structure.", "One of the face's Al has moved by 1.9 Å under the layer, and the values include that change of the face."]}}, {"molecules_per_nm²": 2.56, "area_per_molecule_Å²": 39.1, "molecules_in_the_cell": 1, "k_points": "2×4", "energy_of_the_equation_per_molecule_eV": {"rev-vdW-DF2": -5.18, "r²SCAN+rVV10": -5.49, "optB88-vdW": -5.72, "BEEF-vdW": -4.8}, "energy_per_area_in_rev-vdW-DF2_eV_per_nm²": -13.2, "change_of_work_function_eV": {"rev-vdW-DF2": 0.34, "r²SCAN+rVV10": 0.43, "optB88-vdW": 0.35, "BEEF-vdW": 0.43}, "tilt_of_each_tail_degrees": [62], "thickness_Å": 12.1, "gauche_bonds_within_the_cell's_tails": 0, "each_molecule's_bonds_to_the_face_Å": ["O–Al 1.79, O–Al 1.81, O–Al 1.86"], "packings_relaxed_with_the_potential": 240, "DFT's_other_packings_above_it_eV_per_molecule": [0.03], "notes_on_the_results": {"doubts": ["Protons moved as it relaxed. In each cell the molecules have given 2 to the face, where by the equation they give 1. The values are of the relaxed structure.", "One of the face's Al has moved by 2.0 Å under the layer, and the values include that change of the face."]}}], "between_the_densities": {"molecules_per_nm²_with_the_lowest_energy_per_molecule": {"rev-vdW-DF2": 2.56, "r²SCAN+rVV10": 2.56, "optB88-vdW": 2.56, "BEEF-vdW": 2.56}, "one_density_is_within_0.05_eV_of_the_lowest_in_every_method": true, "energy_of_each_added_molecule_eV": {"from 2.56 to 3.41 per nm²": {"rev-vdW-DF2": -2.8, "r²SCAN+rVV10": -2.7, "optB88-vdW": -3.5, "BEEF-vdW": -2.2}, "from 3.41 to 3.83 per nm²": {"rev-vdW-DF2": -2.9, "r²SCAN+rVV10": -3.4, "optB88-vdW": -3.6, "BEEF-vdW": -2.1}}, "note": "An added molecule's energy is a small difference between two layers, which magnifies their errors several times."}, "structure_of_one_layer": {"molecules_per_nm²": 3.83, "cell_Å": [[8.983, -3.112, 0.0], [-1.797, 9.335, 0.0], [0.0, 0.0, 42.0]], "atoms_Å": ["Al 0.00 0.00 1.00 held", "O 7.41 -2.52 1.14 held", "O 3.87 1.45 1.14 held", "O 1.30 1.07 1.14 held", "Al 0.90 2.59 2.00 held", "Al 2.70 0.52 2.30", "O 0.61 4.04 3.30", "O -0.22 1.62 3.31", "O 2.29 2.11 3.29", "Al 0.00 -0.00 4.19", "Al 0.88 2.58 4.64", "O -0.66 3.21 5.53", "O 1.13 0.94 5.53", "O 5.81 6.74 5.52", "Al 2.76 0.52 6.39", "Al 0.02 0.02 6.79", "O 2.47 1.95 7.65", "O 6.00 -2.07 7.77", "O 8.67 -1.56 7.79", "Al 1.00 2.71 8.22", "Al -0.90 4.67 1.00 held", "O 6.51 2.15 1.14 held", "O 2.97 6.12 1.14 held", "O 0.40 5.74 1.14 held", "Al 0.00 7.26 2.00 held", "Al 1.80 5.19 2.30", "O -0.28 8.72 3.30", "O -1.12 6.29 3.30", "O 1.40 6.78 3.30", "Al -0.90 4.67 4.19", "Al 0.00 7.26 4.63", "O -1.49 7.90 5.51", "O 0.19 5.65 5.50", "O 6.70 2.06 5.53", "Al 1.77 5.12 6.39", "Al -0.93 4.67 6.78", "O 1.50 6.71 7.81", "O 5.16 2.72 7.65", "O 7.77 3.13 7.81", "Al 0.01 7.26 8.95", "Al 4.49 -1.56 1.00 held", "O 2.92 -0.97 1.14 held", "O 8.36 -0.10 1.14 held", "O 5.79 -0.49 1.14 held", "Al 5.39 1.04 2.00 held", "Al 7.19 -1.04 2.30", "O 5.12 2.49 3.29", "O 4.28 0.06 3.30", "O 6.79 0.56 3.31", "Al 4.49 -1.56 4.18", "Al 5.41 1.02 4.64", "O 3.89 1.68 5.47", "O 5.63 -0.62 5.52", "O 1.30 8.23 5.51", "Al 7.19 -1.04 6.58", "Al 4.50 -1.58 6.78", "O 6.89 0.50 7.79", "O 1.53 -0.50 7.80", "O 4.10 -0.03 7.55", "Al 5.24 1.08 8.24", "Al 3.59 3.11 1.00 held", "O 2.02 3.70 1.14 held", "O 7.46 4.57 1.14 held", "O 4.89 4.18 1.14 held", "Al 4.49 5.71 2.00 held", "Al 6.29 3.63 2.30", "O 4.21 7.16 3.31", "O 3.37 4.74 3.29", "O 5.89 5.23 3.30", "Al 3.59 3.11 4.17", "Al 4.50 5.73 4.64", "O 2.95 6.33 5.52", "O 4.69 4.08 5.47", "O 2.21 3.57 5.47", "Al 6.25 3.69 6.39", "Al 3.59 3.11 6.79", "O 6.07 5.12 7.55", "O 0.62 4.25 7.55", "O 3.15 4.67 7.65", "Al 4.54 5.55 8.23", "O 1.08 3.22 9.94", "P 0.23 4.38 10.52", "O 0.57 5.80 10.05", "O -1.30 4.05 10.27", "C 0.45 4.22 12.30", "C 1.93 4.16 12.74", "C 2.09 3.33 14.02", "C 3.54 3.19 14.50", "C 3.67 2.27 15.72", "C 5.09 2.14 16.25", "C 5.20 1.22 17.47", "C 6.62 1.12 18.04", "C 6.70 0.23 19.29", "C 8.11 0.16 19.88", "C 8.13 -0.59 21.22", "C 9.48 -0.58 21.88", "F 9.48 -1.27 23.06", "F 10.46 -1.17 21.10", "F 9.93 0.68 22.16", "H 7.45 0.65 9.31", "H -0.06 3.27 12.55", "H -0.10 5.03 12.81", "H 2.53 3.69 11.94", "H 2.33 5.18 12.88", "H 1.47 3.77 14.83", "H 1.68 2.32 13.83", "H 3.95 4.19 14.74", "H 4.16 2.80 13.67", "H 3.28 1.26 15.45", "H 3.00 2.64 16.53", "H 5.76 1.77 15.45", "H 5.48 3.15 16.52", "H 4.84 0.21 17.20", "H 4.51 1.58 18.26", "H 6.98 2.13 18.30", "H 7.30 0.74 17.26", "H 6.35 -0.79 19.04", "H 6.00 0.61 20.05", "H 8.80 -0.32 19.17", "H 8.49 1.19 20.03", "H 7.83 -1.64 21.09", "H 7.43 -0.13 21.93", "O 4.94 5.22 9.96", "P 6.37 5.38 10.53", "O 7.42 4.42 9.98", "O 6.82 6.89 10.35", "C 6.27 5.09 12.30", "C 7.64 5.09 12.97", "C 7.67 4.28 14.27", "C 9.08 4.17 14.85", "C 9.19 3.25 16.07", "C 10.62 3.13 16.58", "C 10.76 2.18 17.77", "C 12.19 2.06 18.29", "C 12.30 1.14 19.51", "C 13.71 1.08 20.09", "C 13.74 0.30 21.41", "C 15.10 0.29 22.06", "F 15.12 -0.44 23.21", "F 16.06 -0.26 21.24", "F 15.55 1.55 22.37", "H 8.50 -2.09 9.40", "H 5.80 4.09 12.37", "H 5.56 5.81 12.74", "H 8.38 4.66 12.28", "H 7.97 6.13 13.16", "H 6.98 4.73 15.02", "H 7.28 3.27 14.07", "H 9.46 5.18 15.11", "H 9.76 3.79 14.06", "H 8.81 2.25 15.80", "H 8.53 3.62 16.88", "H 11.28 2.79 15.76", "H 11.00 4.13 16.87", "H 10.38 1.18 17.49", "H 10.10 2.52 18.60", "H 12.57 3.06 18.55", "H 12.85 1.69 17.47", "H 11.96 0.12 19.24", "H 11.60 1.50 20.28", "H 14.41 0.62 19.37", "H 14.07 2.11 20.27", "H 13.44 -0.75 21.27", "H 13.04 0.75 22.14", "O 5.21 -1.62 10.16", "P 4.19 -0.47 10.49", "O 4.75 0.88 9.97", "O 2.78 -0.84 10.03", "C 4.21 -0.41 12.29", "C 5.63 -0.27 12.87", "C 5.78 -1.05 14.18", "C 7.21 -1.08 14.72", "C 7.36 -1.97 15.95", "C 8.79 -2.03 16.50", "C 8.92 -2.97 17.70", "C 10.34 -3.05 18.26", "C 10.45 -3.97 19.47", "C 11.85 -4.02 20.07", "C 11.90 -4.84 21.35", "C 13.26 -4.87 21.99", "F 13.29 -5.62 23.13", "F 14.22 -5.40 21.15", "F 13.71 -3.61 22.33", "H 1.93 6.11 8.46", "H 3.76 -1.37 12.60", "H 3.53 0.39 12.62", "H 6.37 -0.64 12.15", "H 5.87 0.80 13.03", "H 5.09 -0.66 14.95", "H 5.46 -2.10 13.99", "H 7.54 -0.05 14.96", "H 7.89 -1.43 13.92", "H 7.03 -3.00 15.68", "H 6.67 -1.63 16.74", "H 9.48 -2.36 15.69", "H 9.12 -1.01 16.78", "H 8.58 -3.98 17.41", "H 8.23 -2.63 18.50", "H 10.68 -2.03 18.54", "H 11.03 -3.39 17.46", "H 10.12 -4.99 19.19", "H 9.74 -3.63 20.25", "H 12.56 -4.43 19.33", "H 12.19 -2.99 20.28", "H 11.60 -5.89 21.17", "H 11.20 -4.43 22.10", "H 7.03 3.07 8.46", "H 5.60 -1.65 9.20", "H 1.84 0.17 8.46"]}, "run_times": ["rev-vdW-DF2 relaxation of a molecule in VASP, with the learned potential PET-MAD-S choosing the steps, 4 runs (43 atoms): 434 to 1,027 s each on 32 vCPUs (AMD EPYC).", "single points of a molecule in VASP, in rev-vdW-DF2, optB88-vdW, BEEF-vdW (43 atoms): 532 s on 32 vCPUs (AMD EPYC).", "single points of a molecule in VASP, in r²SCAN+rVV10 (43 atoms): 418 s on 32 vCPUs (AMD EPYC).", "search over packings with the learned potential PET-MAD-S and D3, 54 runs (86 to 209 atoms): 669 to 4,554 s each on 32 vCPUs (AMD EPYC, Intel Xeon).", "rev-vdW-DF2 relaxation in VASP, with the learned potential PET-MAD-S choosing the steps, 16 runs (60 to 209 atoms): 599 to 4,286 s each on 32 vCPUs (AMD EPYC, Intel Xeon).", "single points in VASP, in rev-vdW-DF2, optB88-vdW, BEEF-vdW, 5 runs (60 to 209 atoms): 775 to 2,897 s each on 32 vCPUs (AMD EPYC, Intel Xeon).", "single points in VASP, in r²SCAN+rVV10, 6 runs (40 to 209 atoms): 715 to 3,282 s each on 32 vCPUs (AMD EPYC, Intel Xeon).", "single points in VASP, in rev-vdW-DF2, with spin, 3 runs (83 to 209 atoms): 500 to 1,099 s each on 32 vCPUs (AMD EPYC).", "search over packings with the learned potential PET-MAD-S and D3, 27 runs (53 to 83 atoms): 183 to 599 s each on 16 vCPUs (AMD EPYC, Intel Xeon).", "rev-vdW-DF2 relaxation in VASP, with the learned potential PET-MAD-S choosing the steps, 2 runs (40 atoms): 859 to 2,571 s each on 16 vCPUs (AMD EPYC).", "single points in VASP, in rev-vdW-DF2, optB88-vdW, BEEF-vdW (40 atoms): 728 s on 16 vCPUs (AMD EPYC)."]}